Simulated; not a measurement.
{"series": "The 180° wall on (010), with the tetragonal pattern reversed and the polar layers in register, which is locally Pbca, moving so that the threefold oxygens pass through the cations' plane, into the next tetrahedron along c, in HfO₂, a bulk crystal strained across its polar axis, by +1% in both directions, with c relaxed, as in a film, with a defect at (0.25, 0.75, 0.25) of the non-polar parent's cell, in a supercell of 168 sites", "what_changes": "the defect", "about": "These values are gathered from the members' own records, and the series may have further members that aren't given here. A pair of members is compared in the methods that have both. The methods disagree on it if two put it in opposite orders, each by more than any stated margin, and it's otherwise too close to tell if one is within that margin. Signs are counted likewise. A percentage is null where the mean size is within the margin. Agreement between methods doesn't show that they're right.", "quantities": [{"quantity": "the defect's binding energy to the wall, in eV", "methods_and_checks": ["Plane-wave PAW DFT at 0 K in the DFT code. The structures are r²SCAN+rVV10's, and the other methods are single points on those, scaled to their own lattices. No measured binding energy was found. In cells of 1.5 to 2.25 times the area, those of 54 cases in wurtzites changed on average by 7% of their mean size (one more took another form), three in PbTiO₃ by 27% and nine in HfO₂ by 23%."], "members": [{"member": "N in place of O, with a charge of −1", "r²SCAN+rVV10": 0.062, "r²SCAN": 0.071, "PBEsol": 0.061, "LDA": 0.052, "HSE06": 0.076}, {"member": "a vacancy of O, neutral", "r²SCAN+rVV10": 0.011, "r²SCAN": 0.01, "PBEsol": 0.013, "LDA": 0.015, "HSE06": 0.008}, {"member": "a vacancy of O, with a charge of +2", "r²SCAN+rVV10": -0.002, "r²SCAN": -0.001, "PBEsol": -0.001, "LDA": -0.002, "HSE06": -0.001}], "agreement": {"margin": 0.02, "all methods": {"on_each_member's_sign": {"agree": 1, "disagree": 0, "too_close_to_tell": 2}, "on_each_pair's_order": {"agree": 2, "disagree": 0, "too_close_to_tell": 1}}, "r²SCAN against r²SCAN+rVV10": {"on_each_member's_sign": {"agree": 1, "disagree": 0, "too_close_to_tell": 2}, "on_each_pair's_order": {"agree": 2, "disagree": 0, "too_close_to_tell": 1}, "mean_difference": 0.003, "mean_absolute_difference_as_percent_of_the_mean_size": 14.7, "mean_absolute_difference_in_changes_between_members_as_percent_of_their_mean_size": 15.6}, "PBEsol against r²SCAN+rVV10": {"on_each_member's_sign": {"agree": 1, "disagree": 0, "too_close_to_tell": 2}, "on_each_pair's_order": {"agree": 2, "disagree": 0, "too_close_to_tell": 1}, "mean_difference": 0.000667, "mean_absolute_difference_as_percent_of_the_mean_size": 5.3, "mean_absolute_difference_in_changes_between_members_as_percent_of_their_mean_size": 4.7}, "LDA against r²SCAN+rVV10": {"on_each_member's_sign": {"agree": 1, "disagree": 0, "too_close_to_tell": 2}, "on_each_pair's_order": {"agree": 2, "disagree": 0, "too_close_to_tell": 1}, "mean_difference": -0.002, "mean_absolute_difference_as_percent_of_the_mean_size": 18.7, "mean_absolute_difference_in_changes_between_members_as_percent_of_their_mean_size": 21.9}, "HSE06 against r²SCAN+rVV10": {"on_each_member's_sign": {"agree": 1, "disagree": 0, "too_close_to_tell": 2}, "on_each_pair's_order": {"agree": 2, "disagree": 0, "too_close_to_tell": 1}, "mean_difference": 0.004, "mean_absolute_difference_as_percent_of_the_mean_size": 24.0, "mean_absolute_difference_in_changes_between_members_as_percent_of_their_mean_size": 26.6}}}, {"quantity": "the barrier of the step through the defect, as the mean of its two directions, less the clean wall's, in eV", "methods_and_checks": ["Plane-wave PAW DFT at 0 K in the DFT code. The structures are r²SCAN+rVV10's, and the other methods are single points on those, scaled to their own lattices. These barriers are for a periodic cell, and none has been checked against a measurement. In AlN eight defects' effects on one changed by 100% of their mean size, on average, in a cell of twice the area."], "members": [{"member": "N in place of O, with a charge of −1", "note": "Switching carries the defect along, and a wall that leaves it behind wasn't calculated.", "r²SCAN+rVV10": 0.013, "r²SCAN": 0.025, "PBEsol": 0.017, "LDA": 0.005, "HSE06": 0.025}, {"member": "a vacancy of O, neutral", "note": "Switching carries the defect along, and a wall that leaves it behind wasn't calculated.", "r²SCAN+rVV10": -0.062, "r²SCAN": -0.059, "PBEsol": -0.059, "LDA": -0.073, "HSE06": -0.059}, {"member": "a vacancy of O, with a charge of +2", "note": "Switching carries the defect along, and a wall that leaves it behind wasn't calculated.", "r²SCAN+rVV10": 0.186, "r²SCAN": 0.15, "PBEsol": 0.161, "LDA": 0.205, "HSE06": 0.131}], "agreement": {"margin": 0.02, "all methods": {"on_each_member's_sign": {"agree": 2, "disagree": 0, "too_close_to_tell": 1}, "on_each_pair's_order": {"agree": 3, "disagree": 0}}, "r²SCAN against r²SCAN+rVV10": {"on_each_member's_sign": {"agree": 2, "disagree": 0, "too_close_to_tell": 1}, "on_each_pair's_order": {"agree": 3, "disagree": 0}, "mean_difference": -0.007, "mean_absolute_difference_as_percent_of_the_mean_size": 19.5, "mean_absolute_difference_in_changes_between_members_as_percent_of_their_mean_size": 19.4}, "PBEsol against r²SCAN+rVV10": {"on_each_member's_sign": {"agree": 2, "disagree": 0, "too_close_to_tell": 1}, "on_each_pair's_order": {"agree": 3, "disagree": 0}, "mean_difference": -0.006, "mean_absolute_difference_as_percent_of_the_mean_size": 12.3, "mean_absolute_difference_in_changes_between_members_as_percent_of_their_mean_size": 11.7}, "LDA against r²SCAN+rVV10": {"on_each_member's_sign": {"agree": 2, "disagree": 0, "too_close_to_tell": 1}, "on_each_pair's_order": {"agree": 3, "disagree": 0}, "mean_difference": 0.0, "mean_absolute_difference_as_percent_of_the_mean_size": 14.6, "mean_absolute_difference_in_changes_between_members_as_percent_of_their_mean_size": 12.1}, "HSE06 against r²SCAN+rVV10": {"on_each_member's_sign": {"agree": 2, "disagree": 0, "too_close_to_tell": 1}, "on_each_pair's_order": {"agree": 3, "disagree": 0}, "mean_difference": -0.0133, "mean_absolute_difference_as_percent_of_the_mean_size": 26.8, "mean_absolute_difference_in_changes_between_members_as_percent_of_their_mean_size": 27.0}}}, {"quantity": "the highest climb to pass the defect, in the harder direction, less the clean wall's barrier, in eV", "methods_and_checks": ["Plane-wave PAW DFT at 0 K in the DFT code. The structures are r²SCAN+rVV10's, and the other methods are single points on those, scaled to their own lattices. These barriers are for a periodic cell, and none has been checked against a measurement. In AlN eight defects' effects on one changed by 100% of their mean size, on average, in a cell of twice the area."], "members": [{"member": "N in place of O, with a charge of −1", "note": "Switching carries the defect along, and a wall that leaves it behind wasn't calculated.", "r²SCAN+rVV10": 0.095, "r²SCAN": 0.109, "PBEsol": 0.096, "LDA": 0.084, "HSE06": 0.119}, {"member": "a vacancy of O, neutral", "note": "Switching carries the defect along, and a wall that leaves it behind wasn't calculated.", "r²SCAN+rVV10": 0.05, "r²SCAN": 0.045, "PBEsol": 0.042, "LDA": 0.046, "HSE06": 0.039}, {"member": "a vacancy of O, with a charge of +2", "note": "Switching carries the defect along, and a wall that leaves it behind wasn't calculated.", "r²SCAN+rVV10": 0.311, "r²SCAN": 0.327, "PBEsol": 0.284, "LDA": 0.288, "HSE06": 0.328}], "agreement": {"margin": 0.02, "all methods": {"on_each_member's_sign": {"agree": 3, "disagree": 0}, "on_each_pair's_order": {"agree": 3, "disagree": 0}}, "r²SCAN against r²SCAN+rVV10": {"on_each_member's_sign": {"agree": 3, "disagree": 0}, "on_each_pair's_order": {"agree": 3, "disagree": 0}, "mean_difference": 0.00833, "mean_absolute_difference_as_percent_of_the_mean_size": 7.7, "mean_absolute_difference_in_changes_between_members_as_percent_of_their_mean_size": 8.0}, "PBEsol against r²SCAN+rVV10": {"on_each_member's_sign": {"agree": 3, "disagree": 0}, "on_each_pair's_order": {"agree": 3, "disagree": 0}, "mean_difference": -0.0113, "mean_absolute_difference_as_percent_of_the_mean_size": 7.9, "mean_absolute_difference_in_changes_between_members_as_percent_of_their_mean_size": 10.7}, "LDA against r²SCAN+rVV10": {"on_each_member's_sign": {"agree": 3, "disagree": 0}, "on_each_pair's_order": {"agree": 3, "disagree": 0}, "mean_difference": -0.0127, "mean_absolute_difference_as_percent_of_the_mean_size": 8.3, "mean_absolute_difference_in_changes_between_members_as_percent_of_their_mean_size": 7.3}, "HSE06 against r²SCAN+rVV10": {"on_each_member's_sign": {"agree": 3, "disagree": 0}, "on_each_pair's_order": {"agree": 3, "disagree": 0}, "mean_difference": 0.01, "mean_absolute_difference_as_percent_of_the_mean_size": 11.4, "mean_absolute_difference_in_changes_between_members_as_percent_of_their_mean_size": 13.4}}}]}